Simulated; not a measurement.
{"formula": "ScVSn", "space_group": "P4/nmm", "property": "magnetocrystalline anisotropy and orbital moments", "method": {"name": "r²SCAN with spin–orbit coupling, in the projected form, by second variation, summed by tetrahedra", "program": "dft", "known_error": "On 20 ferromagnetic metals in our tests, given their measured structures and orders, it had the measured easy direction for 16 and the anisotropy constant within a factor of two for 10, but another order can reverse its sign. r²SCAN has no unique form for spins that can tilt. On 60 random magnets with small cells, in the DFT code but with smearing, older PAW data and coarser k-meshes, the spin–orbit part in its multicollinear form, which we trust less, differed from the projected form's by a median of 21%, and had the other sign for 6. In the projected form, second variation came within 10% of self-consistent runs for 56 of the 58 of those that had both."}, "notes": ["In the calculated order, spins are opposed in all of the V–V pairs at 2.87 Å and in none at 4.05 Å. The real crystal's pattern can be another.", "The anisotropy is for 0 K, and includes the dipolar energy. We haven't tested the orbital moments against measurements.", "The remaining notes are on the crystal's structure and ground state.", "r²SCAN can give a metal moments that are too large, or that the real one lacks, and can choose the wrong order.", "r²SCAN's large moments on V made several metals' volumes over 5% too large in our tests."], "values": {"anisotropy_constant_MJ_per_m3": 0.75, "anisotropy_energy_meV_per_magnetic_atom": 0.29, "easy_axis": "c", "direction_is_clear_of_the_k_point_error": true, "orbital_moments_μB": {"spins along c": {"V": -0.03}, "spins along a": {"V": -0.03}}}, "structure": {"origin_choice": 2, "cell": {"a": 4.052, "c": 7.516}, "sites": [["Sc", "2c", 0.25, 0.25, 0.3403], ["V", "2a", 0.75, 0.25, 0], ["Sn", "2c", 0.25, 0.25, 0.7402]], "relaxed_in": "r²SCAN", "starting_structure": "a guess, made by putting other elements into a known structure and scaling its cell"}, "ground_state": {"method": "r²SCAN", "program": "dft", "energy_above_hull_meV_per_atom": 58, "magnetic_order": "antiferromagnetic"}, "notes_on_the_results": {"notes": ["Spin–orbit coupling is added to the collinear state by second variation. In r²SCAN the spin moments within atomic spheres are V ±1.95 μB.", "The easy axis is c. Spins at right angles to it, along a, cost 0.290 meV per magnetic atom more, so K = 0.75 MJ/m³, to within about 0.03 from the k-points and how they are summed.", "In meV per magnetic atom, the energy along a less that along c is made of +0.257 from spin–orbit coupling in second variation with smearing, +0.012 from removing the smearing and +0.021 from the dipolar fields between the atoms (without a sample's shape). Half the change in each element's spin–orbit energy is Sc −0.012, V +0.062, Sn +0.203. That splits what two elements cause together equally between them, and would add up to the first part if second order were exact.", "Orbital moments are means over a site's atoms, projected on orthogonalised (Löwdin) atomic orbitals, in second variation, and positive where parallel to the atom's spin.", "The dipolar part is summed over the spin density of the run without spin–orbit coupling. It leaves out each atom's field on itself, taking an atom to be all the points that lie nearest to it. With touching spheres as the atoms, it would be +0.023 meV per magnetic atom, in place of +0.021.", "In its projected form, r²SCAN sees the spin density only along the direction that is being tested, so a tilt of the spins away from that direction has no exchange field.", "The finest k-mesh has 10,935 points. The directions' energies are summed on it by tetrahedra, which have no smearing but converge more slowly with the k-mesh. The density, the spin and orbital moments and the elements' shares have a Gaussian smearing of 0.1 eV. The PAW data and the cutoff, of 429 eV, are the defaults of the DFT code."]}, "run_times": {"this_property": ["r²SCAN single point (6 atoms, 405 k-points, spin-polarised): 17 s on 4 vCPUs (Intel Xeon).", "NumPy and SciPy, dipolar sum over the spin density: 3 s on 4 vCPUs (Intel Xeon).", "r²SCAN single point with force-theorem magnetic anisotropy, continued from the converged state, 2 runs (6 atoms, 405 k-points, spin-polarised): 2.1 min (3,240-point k-mesh for the non-self-consistent bands) and 4.8 min (10,935-point k-mesh for the non-self-consistent bands) on 4 vCPUs (Intel Xeon).", "Together these used 29 vCPU-minutes."]}}